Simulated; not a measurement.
{"formula": "La5Sn11", "space_group": "Immm", "property": "Bader charges", "method": {"name": "r²SCAN, with Bader's analysis of the density", "program": "our DFT code", "known_error": "In our tests on over 100 crystals, our DFT code's and VASP's mean charges of an element differed by 0.01 e in the median, and by about 0.3 e at most, in perchlorates, where our DFT code's match a calculation with all the electrons."}, "notes": ["Sites are numbered by element in the order of the structure's list, and are given only where an element's atoms differ by 0.05 e or more.", "A Bader charge is not an oxidation state: in a salt it's usually smaller, and in an alloy it also counts how the atoms share the space.", "Our own script averages the atoms' charges, and gives any maximum of the density on a bond between two like atoms of a non-metal or metalloid to those atoms.", "Electrons between the atoms, as in an electride, count as an atom's unless the density has a maximum there.", "The values leave out spin–orbit coupling."], "values": {"mean_charges_e": {"La": 1.36, "Sn": -0.62}, "charges_of_unlike_sites_e": {"La1": 1.24, "La2": 1.39, "La3": 1.39, "Sn1": -0.41, "Sn2": -0.9, "Sn3": -0.55, "Sn4": -0.45, "Sn5": -0.82, "Sn6": -0.47}, "mean_basin_volumes_Å3": {"La": 24.1, "Sn": 32.0}}, "structure": {"cell": {"a": 4.469, "b": 4.576, "c": 46.244}, "sites": [["La", "2a", 0, 0, 0], ["La", "4i", 0, 0, 0.3868], ["La", "4j", 0.5, 0, 0.3064], ["Sn", "2c", 0.5, 0.5, 0], ["Sn", "4i", 0, 0, 0.1334], ["Sn", "4i", 0, 0, 0.2488], ["Sn", "4j", 0.5, 0, 0.0577], ["Sn", "4j", 0.5, 0, 0.1745], ["Sn", "4j", 0.5, 0, 0.4433]], "relaxed_in": "r²SCAN", "starting_structure": "a guess, made by putting other elements into another crystal's structure, and relaxing or resizing it with learned potentials"}, "ground_state": {"method": "r²SCAN", "program": "our DFT code", "energy_above_hull_meV_per_atom": 24, "magnetic_order": "none"}, "run_times": {"this_property": ["Our DFT code, r²SCAN single point with Bader charges (16 atoms, 240 k-points): 20 s on 16 vCPUs (AMD EPYC)."]}}